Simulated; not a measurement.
{"formula": "AgBiP2O7", "space_group": "P2_1/c", "property": "Bader charges", "method": {"name": "r²SCAN, with Bader's analysis of the density", "program": "our DFT code", "known_error": "In our tests on over 100 crystals, our DFT code's and VASP's mean charges of an element differed by 0.01 e in the median, and by about 0.3 e at most, in perchlorates, where our DFT code's match a calculation with all the electrons."}, "notes": ["Sites are numbered by element in the order of the structure's list, and are given only where an element's atoms differ by 0.05 e or more.", "A Bader charge is not an oxidation state: in a salt it's usually smaller, and in an alloy it also counts how the atoms share the space.", "Our own script averages the atoms' charges, and gives any maximum of the density on a bond between two like atoms of a non-metal or metalloid to those atoms.", "The values leave out spin–orbit coupling.", "The remaining notes are on the crystal's structure and ground state.", "r²SCAN puts Cu's and Ag's filled d levels too high, so such a compound's gap is typically 0.8 to 1.5 eV too narrow, and can close.", "With spin–orbit coupling a gap in r²SCAN is usually too narrow, so it needn't be nearer the real one than the gap without."], "caution": "The crystal's structure or ground state is in some doubt; see the notes after the results.", "structure": {"cell": {"a": 5.294, "b": 8.83, "c": 13.609, "beta": 111.89}, "sites": [["Ag", "4e", 0.1137, 0.1035, 0.4272], ["Bi", "4e", 0.4232, 0.2247, 0.7349], ["P", "4e", 0.0943, 0.5122, 0.3226], ["P", "4e", 0.2711, 0.7435, 0.9664], ["O", "4e", 0.0061, 0.6633, 0.8985], ["O", "4e", 0.1297, 0.1575, 0.8296], ["O", "4e", 0.2099, 0.055, 0.2244], ["O", "4e", 0.2141, 0.578, 0.4409], ["O", "4e", 0.2562, 0.5803, 0.2611], ["O", "4e", 0.3269, 0.7241, 0.0831], ["O", "4e", 0.4921, 0.1983, 0.565]], "relaxed_in": "r²SCAN", "starting_structure": "a guess, made by putting other elements into another crystal's structure, and relaxing or resizing it with learned potentials"}, "values": {"mean_charges_e": {"Ag": 0.74, "Bi": 2.19, "P": 3.86, "O": -1.52}, "charges_of_unlike_sites_e": {"O1": -1.5, "O2": -1.51, "O3": -1.49, "O4": -1.6, "O5": -1.52, "O6": -1.52, "O7": -1.51}, "mean_basin_volumes_Å3": {"Ag": 18.5, "Bi": 17.8, "P": 2.8, "O": 15.0}}, "ground_state": {"method": "r²SCAN", "program": "our DFT code", "energy_above_hull_meV_per_atom": 0, "magnetic_order": "none"}, "notes_on_the_results": {"notes": ["The remaining notes are on the crystal's structure and ground state.", "The ground state's band edges weren't searched for again with spin–orbit coupling, so its gap with that may be too wide."]}, "run_times": {"this_property": ["Our DFT code, r²SCAN single point with Bader charges (44 atoms, 60 k-points): 39 s on 16 vCPUs (AMD EPYC)."]}}